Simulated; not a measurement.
{"formula": "CeGdAs", "space_group": "I4/mmm", "property": "Bader charges", "method": {"name": "r²SCAN, with Bader's analysis of the density", "program": "our DFT code", "known_error": "In our tests on over 100 crystals, our DFT code's and VASP's mean charges of an element differed by 0.01 e in the median, and by about 0.3 e at most, in perchlorates, where our DFT code's match a calculation with all the electrons."}, "notes": ["A Bader charge is not an oxidation state: in a salt it's usually smaller, and in an alloy it also counts how the atoms share the space.", "Our own script averages the atoms' charges, and gives any maximum of the density on a bond between two like atoms of a non-metal or metalloid to those atoms.", "Electrons between the atoms, as in an electride, count as an atom's unless the density has a maximum there.", "The remaining notes are on the crystal's structure and ground state.", "r²SCAN leaves the 4f electron of trivalent Ce at the Fermi level, which can make an insulator a metal. A partly filled 4f shell has several states in r²SCAN, and a calculation can end in one that is up to 0.1 eV per atom above the lowest.", "r²SCAN can give a metal moments that are too large, or that the real one lacks, and can choose the wrong order."], "values": {"mean_charges_e": {"Ce": 0.45, "Gd": 1.37, "As": -1.82}, "mean_basin_volumes_Å3": {"Ce": 23.2, "Gd": 20.4, "As": 30.2}}, "structure": {"cell": {"a": 4.166, "c": 16.984}, "sites": [["Ce", "4c", 0, 0.5, 0], ["Gd", "4e", 0, 0, 0.1819], ["As", "4e", 0, 0, 0.361]], "relaxed_in": "r²SCAN", "starting_structure": "a guess, made by putting other elements into another crystal's structure, and relaxing or resizing it with learned potentials"}, "ground_state": {"method": "r²SCAN", "program": "our DFT code", "energy_above_hull_meV_per_atom": 0, "magnetic_order": "ferrimagnetic"}, "run_times": {"this_property": ["Our DFT code, r²SCAN single point with Bader charges (6 atoms, 576 k-points, spin-polarised): 87 s on 16 vCPUs (Intel Xeon)."]}}